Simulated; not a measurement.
{"material": "Pnma MoO₃(100) on R-3m YOF(0001)", "family": "junctions of semiconductors and insulators", "design": {"substrate": "YOF", "film": "MoO3", "fit": 1}, "method": "One abrupt interface between two stoichiometric slabs in vacuum, at 0 K, with the film strained to the substrate. Indices are on the axes of each space group's standard setting. Each crystal was relaxed beforehand in r²SCAN+rVV10 in VASP. The learned potential PET-MAD ranked its faces and endings, and with D3 chose the arrangement, and but for magnetic metals and some other magnets set the film's thinning and inner displacements and each slab's far face, which DFT holds as they are. r²SCAN+rVV10 in our DFT code (PAW, 480 eV, dipole correction) relaxed up to 6 Å on each side of the interface, and the same atoms of each slab alone, for up to three pairs of endings. The values are those of the pair with the highest work of separation less the cost of its two cuts, which is the potential's less what the bare slabs gain in DFT. Band edges are those of the unstrained bulk crystals in HSE06, plus any spin–orbit shift from r²SCAN in VASP, lined up by the atoms' potentials in each slab's middle, and followed to the interface along any field there.", "check_against_measurements": {"summary": "The valence offsets were compared with published measurements on 103 pairs, whatever face was measured, and the conduction offsets on 40, many of them derived from measured gaps. They were 0.91 and 0.93 eV off (root mean square). Half of the valence offsets were within 0.38 eV, but 19 missed by over 1 eV, and the worst by 3.9 eV. Sorted afterwards, those with a face that is said to be made neutral by a partly filled plane, or with a warning of a field, did no better than predicting no change, and those with a gap of over 6 eV were about 1.2 eV off. The work and the dipole are unchecked. About a fifth of the library was added after this comparison: most of its magnets, ordered alloys and semimetals, every crystal of over 24 atoms, and those with Pr, Nd or a noble gas.", "properties": {"valence offset": {"bar": "missed, with a mean error in a change of 0.92 eV, against a bar of 0.35 and 1.76 for predicting no change", "least_change_taken_as_resolved": "0.95 eV"}, "conduction offset": {"bar": "missed, with a mean error in a change of 0.70 eV, against a bar of 0.35 and 1.42 for predicting no change", "least_change_taken_as_resolved": "0.95 eV"}}}, "known_limit": "Our DFT code often warns that a k-mesh, which is shifted off Γ, lacks the crystal's symmetry. For 107 bulk crystals with that warning, the HSE06 gaps were within 0.1 eV of VASP's. Its effect on the slabs is untested.", "warnings": ["Nothing tests how far the two crystals would react in time, or whether this interface could be grown. Other faces, endings or oxygen contents can give very different values."], "substrate": {"formula": "YOF", "space_group": "R-3m", "lattice_lengths_A": [3.786, 3.786, 18.832], "face": "(0001)", "cells_in_the_ending": 1, "outer_planes_before_relaxing": "F, Y at 1.0 Å, O at 1.6 Å", "on_the_relaxed_bare_face": "each element's outermost atom lies at a depth of 0.0 Å for F, 1.1 Å for Y and 1.6 Å for O", "hse06_gap_eV": 6.66, "r2scan_rvv10_gap_without_spin_orbit_coupling_eV": 5.47, "spin_orbit_coupling_included": true, "bare_ionisation_energy_eV": 7.53, "bare_electron_affinity_eV": 0.87}, "film": {"formula": "MoO3", "space_group": "Pnma", "lattice_lengths_A": [13.616, 3.687, 3.901], "face": "(100)", "cells_in_the_ending": 1, "outer_planes_before_relaxing": "O, MoO at 1.8 Å, O at 2.2 Å", "on_the_relaxed_bare_face": "each element's outermost atom lies at a depth of 0.0 Å for O and 1.7 Å for Mo", "note": "The lattice lengths are the unstrained crystal's, and the bare levels the strained film's.", "hse06_gap_eV": 3.2, "r2scan_rvv10_gap_without_spin_orbit_coupling_eV": 2.25, "spin_orbit_coupling_included": true, "bare_ionisation_energy_eV": 9.54, "bare_electron_affinity_eV": 6.34}, "fit": "5 cells of MoO₃(100) on 6 of YOF(0001), with [010] along [1-210], in 74.5 Å² and 228 atoms; the film is strained by +2.7% and +0.9% in the plane and −2.0% along its normal", "values": {"valence_offset_eV": -2.01, "conduction_offset_eV": -5.47, "work_of_separation_J_per_m2": 0.17, "shortest_distance_across_A": 2.49, "interface_dipole_eV": 0.0, "alignment": "staggered (type II), with the lower conduction edge in MoO₃ and the higher valence edge in YOF"}, "standard_errors": {}, "definitions": {"valence_offset_eV": "The film's valence edge less the substrate's.", "conduction_offset_eV": "The film's conduction edge less the substrate's.", "work_of_separation_J_per_m2": "The energy to part the interface into two relaxed slabs, with the film still strained.", "shortest_distance_across_A": "The shortest distance between an atom of the substrate and one of the film.", "interface_dipole_eV": "How far joining raises the film's levels against the substrate's, from where a common vacuum level puts them."}, "search": ["the learned potential PET-MAD, with D3's dispersion, relaxed 32 placings, and has a work of separation of 0.29 J/m² for this one", "YOF ends, before relaxing and in one cell of its face, in F, Y at 1.0 Å, O at 1.6 Å", "MoO₃ ends, before relaxing and in one cell of its face, in O, MoO at 1.8 Å, O at 2.2 Å"], "other_endings": [], "bonding": "shortest distance across 2.49 Å (O–F, the film's atom first); contacts within 1.17 times their covalent radii and 0.7 Å of both atoms' shortest: none", "structure": {"cell_A": [[3.786, 0.0, 0.0], [0.0, 19.673, 0.0], [0.0, 0.0, 53.76]], "symbols": "F Y O O Y F F Y O O Y F F Y O O Y F F Y O O Y F F Y O O Y F F Y O O Y F F Y O O Y F F Y O O Y F F Y O O Y F F Y O O Y F F Y O O Y F F Y O O Y F F Y O O Y F F Y O O Y F F Y O O Y F F Y O O Y F F Y O O Y F F Y O O Y F O Mo O O O O Mo O O Mo O O O O Mo O O Mo O O O O Mo O O Mo O O O O Mo O O Mo O O O O Mo O O Mo O O O O Mo O O Mo O O O O Mo O O Mo O O O O Mo O O Mo O O O O Mo O O Mo O O O O Mo O O Mo O O O O Mo O O Mo O O O O Mo O O Mo O O O O Mo O O Mo O O O O Mo O O Mo O O O O Mo O", "substrate_atoms": 108, "positions_from_the_learned_potential_A": [[1.9, 1.1, 7.36], [0.0, 2.19, 8.42], [0.0, 0.0, 8.99], [0.0, 2.19, 10.67], [1.89, 3.28, 11.24], [1.89, 1.09, 12.3], [1.89, 3.28, 13.65], [1.89, 1.09, 14.7], [0.0, 2.19, 15.25], [1.89, 1.09, 16.97], [0.0, 2.19, 17.53], [0.0, 0.0, 18.57], [0.0, 2.16, 19.96], [1.9, 3.26, 21.03], [1.89, 1.08, 21.61], [1.9, 3.29, 23.25], [1.89, 1.11, 23.92], [3.75, 2.26, 24.86], [0.0, 4.38, 7.36], [1.89, 5.46, 8.42], [1.89, 3.28, 8.99], [1.89, 5.47, 10.67], [3.79, 6.56, 11.24], [0.0, 4.37, 12.3], [3.79, 6.56, 13.65], [0.0, 4.37, 14.7], [1.89, 5.46, 15.25], [3.79, 4.37, 16.97], [1.89, 5.46, 17.53], [1.89, 3.28, 18.57], [1.9, 5.45, 19.94], [0.01, 6.55, 20.99], [0.0, 4.36, 21.56], [0.02, 6.56, 23.19], [0.01, 4.39, 23.82], [1.95, 5.52, 24.74], [1.9, 7.65, 7.36], [0.0, 8.74, 8.42], [0.0, 6.56, 8.99], [0.0, 8.74, 10.67], [1.89, 9.84, 11.24], [1.89, 7.65, 12.3], [1.89, 9.84, 13.65], [1.89, 7.65, 14.7], [0.0, 8.74, 15.25], [1.89, 7.65, 16.97], [0.0, 8.74, 17.53], [0.0, 6.56, 18.57], [0.0, 8.76, 19.93], [1.89, 9.84, 20.99], [1.9, 7.65, 21.51], [1.88, 9.82, 23.19], [1.89, 7.65, 23.78], [3.74, 8.72, 24.77], [0.0, 10.93, 7.36], [1.89, 12.02, 8.42], [1.89, 9.84, 8.99], [1.89, 12.02, 10.67], [3.79, 13.12, 11.24], [0.0, 10.93, 12.3], [3.79, 13.12, 13.65], [0.0, 10.93, 14.7], [1.89, 12.02, 15.25], [3.79, 10.93, 16.97], [1.89, 12.02, 17.53], [1.89, 9.84, 18.57], [1.89, 12.05, 19.95], [3.78, 13.13, 21.04], [3.78, 10.94, 21.55], [3.78, 13.1, 23.28], [3.78, 10.9, 23.81], [1.91, 11.92, 24.82], [1.9, 14.21, 7.36], [0.0, 15.3, 8.42], [0.0, 13.12, 8.99], [0.0, 15.3, 10.67], [1.89, 16.39, 11.24], [1.89, 14.21, 12.3], [1.89, 16.39, 13.65], [1.89, 14.21, 14.7], [0.0, 15.3, 15.25], [1.89, 14.21, 16.97], [0.0, 15.3, 17.53], [0.0, 13.12, 18.57], [3.78, 15.31, 19.98], [1.89, 16.4, 21.07], [1.89, 14.21, 21.61], [1.89, 16.38, 23.31], [1.88, 14.19, 23.91], [3.75, 15.27, 24.9], [0.0, 17.49, 7.36], [1.89, 18.58, 8.42], [1.89, 16.39, 8.99], [1.89, 18.58, 10.67], [3.79, 0.0, 11.24], [0.0, 17.49, 12.3], [3.79, 19.67, 13.65], [0.0, 17.49, 14.7], [1.89, 18.58, 15.25], [3.79, 17.49, 16.97], [1.89, 18.58, 17.53], [1.89, 16.39, 18.57], [1.89, 18.57, 19.98], [3.79, 19.67, 21.07], [3.78, 17.48, 21.64], [0.01, 0.01, 23.31], [0.01, 17.48, 23.92], [1.92, 18.61, 24.89], [3.14, 1.13, 46.4], [3.14, 0.93, 44.75], [3.14, 18.87, 44.55], [1.24, 1.21, 44.26], [3.14, 16.99, 42.44], [1.24, 19.0, 42.16], [1.25, 17.28, 41.96], [1.25, 17.1, 40.29], [3.14, 19.06, 39.73], [3.14, 19.24, 38.07], [3.14, 17.03, 37.86], [1.24, 18.96, 37.57], [3.13, 18.92, 35.77], [1.24, 1.18, 35.49], [1.24, 18.64, 35.28], [1.24, 18.82, 33.62], [3.13, 1.12, 33.07], [3.15, 0.93, 31.41], [3.13, 18.87, 31.2], [1.25, 1.2, 30.89], [3.11, 17.0, 29.1], [1.24, 19.0, 28.77], [1.21, 17.26, 28.63], [1.15, 17.01, 26.97], [3.14, 16.87, 46.4], [3.14, 16.67, 44.75], [3.14, 14.94, 44.55], [1.24, 16.95, 44.26], [3.14, 13.06, 42.44], [1.24, 15.07, 42.16], [1.25, 13.34, 41.96], [1.25, 13.16, 40.29], [3.14, 15.12, 39.73], [3.14, 15.3, 38.07], [3.14, 13.09, 37.86], [1.24, 15.02, 37.57], [3.13, 14.99, 35.77], [1.24, 16.92, 35.49], [1.24, 14.71, 35.28], [1.24, 14.88, 33.62], [3.13, 16.86, 33.07], [3.12, 16.68, 31.41], [3.12, 14.95, 31.19], [1.22, 16.97, 30.9], [3.12, 13.08, 29.07], [1.23, 15.1, 28.9], [1.21, 13.39, 28.61], [1.21, 13.33, 26.93], [3.14, 12.93, 46.4], [3.14, 12.74, 44.75], [3.14, 11.0, 44.55], [1.24, 13.02, 44.26], [3.14, 9.12, 42.44], [1.24, 11.13, 42.16], [1.25, 9.41, 41.96], [1.25, 9.23, 40.29], [3.14, 11.19, 39.73], [3.14, 11.37, 38.07], [3.14, 9.16, 37.86], [1.24, 11.09, 37.57], [3.13, 11.05, 35.77], [1.24, 12.98, 35.49], [1.24, 10.77, 35.28], [1.24, 10.95, 33.62], [3.13, 12.92, 33.07], [3.13, 12.75, 31.4], [3.14, 11.03, 31.17], [1.23, 13.02, 30.89], [3.17, 9.15, 28.98], [1.26, 11.17, 28.69], [1.33, 9.44, 28.5], [1.41, 9.25, 26.84], [3.14, 9.0, 46.4], [3.14, 8.8, 44.75], [3.14, 7.07, 44.55], [1.24, 9.08, 44.26], [3.14, 5.19, 42.44], [1.24, 7.2, 42.16], [1.25, 5.47, 41.96], [1.25, 5.29, 40.29], [3.14, 7.25, 39.73], [3.14, 7.44, 38.07], [3.14, 5.22, 37.86], [1.24, 7.15, 37.57], [3.13, 7.12, 35.77], [1.24, 9.05, 35.49], [1.24, 6.84, 35.28], [1.24, 7.01, 33.62], [3.13, 8.99, 33.07], [3.16, 8.81, 31.41], [3.13, 7.08, 31.19], [1.26, 9.09, 30.89], [3.07, 5.2, 29.14], [1.22, 7.2, 28.7], [1.14, 5.46, 28.65], [1.0, 5.12, 27.02], [3.14, 5.07, 46.4], [3.14, 4.87, 44.75], [3.14, 3.13, 44.55], [1.24, 5.15, 44.26], [3.14, 1.26, 42.44], [1.24, 3.26, 42.16], [1.25, 1.54, 41.96], [1.25, 1.36, 40.29], [3.14, 3.32, 39.73], [3.14, 3.5, 38.07], [3.14, 1.29, 37.86], [1.24, 3.22, 37.57], [3.13, 3.18, 35.77], [1.24, 5.12, 35.49], [1.24, 2.9, 35.28], [1.24, 3.08, 33.62], [3.13, 5.05, 33.07], [3.09, 4.86, 31.41], [3.11, 3.13, 31.19], [1.2, 5.15, 30.89], [3.17, 1.23, 29.09], [1.24, 3.23, 28.83], [1.31, 1.51, 28.61], [1.39, 1.32, 26.94]], "relaxed_positions_A": [[1.9, 1.1, 7.36], [0.0, 2.19, 8.42], [0.0, 0.0, 8.99], [0.0, 2.19, 10.67], [1.89, 3.28, 11.24], [1.89, 1.09, 12.3], [1.89, 3.28, 13.65], [1.89, 1.09, 14.7], [0.0, 2.19, 15.25], [1.89, 1.09, 16.97], [0.0, 2.19, 17.53], [0.0, 0.0, 18.57], [0.0, 2.17, 19.94], [1.9, 3.26, 20.98], [1.9, 1.08, 21.57], [1.89, 3.28, 23.21], [1.89, 1.11, 23.83], [3.75, 2.25, 24.85], [0.0, 4.38, 7.36], [1.89, 5.46, 8.42], [1.89, 3.28, 8.99], [1.89, 5.47, 10.67], [3.79, 6.56, 11.24], [0.0, 4.37, 12.3], [3.79, 6.56, 13.65], [0.0, 4.37, 14.7], [1.89, 5.46, 15.25], [3.79, 4.37, 16.97], [1.89, 5.46, 17.53], [1.89, 3.28, 18.57], [1.9, 5.45, 19.92], [0.01, 6.55, 20.95], [0.0, 4.36, 21.52], [0.02, 6.57, 23.18], [0.01, 4.38, 23.76], [1.96, 5.5, 24.75], [1.9, 7.65, 7.36], [0.0, 8.74, 8.42], [0.0, 6.56, 8.99], [0.0, 8.74, 10.67], [1.89, 9.84, 11.24], [1.89, 7.65, 12.3], [1.89, 9.84, 13.65], [1.89, 7.65, 14.7], [0.0, 8.74, 15.25], [1.89, 7.65, 16.97], [0.0, 8.74, 17.53], [0.0, 6.56, 18.57], [0.01, 8.75, 19.92], [1.89, 9.84, 20.96], [1.91, 7.65, 21.5], [1.89, 9.82, 23.18], [1.91, 7.65, 23.74], [3.75, 8.72, 24.8], [0.0, 10.93, 7.36], [1.89, 12.02, 8.42], [1.89, 9.84, 8.99], [1.89, 12.02, 10.67], [3.79, 13.12, 11.24], [0.0, 10.93, 12.3], [3.79, 13.12, 13.65], [0.0, 10.93, 14.7], [1.89, 12.02, 15.25], [3.79, 10.93, 16.97], [1.89, 12.02, 17.53], [1.89, 9.84, 18.57], [1.89, 12.04, 19.94], [3.79, 13.13, 21.0], [3.78, 10.94, 21.53], [3.79, 13.11, 23.25], [3.79, 10.91, 23.77], [1.92, 11.93, 24.83], [1.9, 14.21, 7.36], [0.0, 15.3, 8.42], [0.0, 13.12, 8.99], [0.0, 15.3, 10.67], [1.89, 16.39, 11.24], [1.89, 14.21, 12.3], [1.89, 16.39, 13.65], [1.89, 14.21, 14.7], [0.0, 15.3, 15.25], [1.89, 14.21, 16.97], [0.0, 15.3, 17.53], [0.0, 13.12, 18.57], [3.79, 15.31, 19.95], [1.89, 16.4, 21.02], [1.89, 14.21, 21.58], [1.89, 16.39, 23.28], [1.89, 14.19, 23.83], [3.76, 15.28, 24.9], [0.0, 17.49, 7.36], [1.89, 18.58, 8.42], [1.89, 16.39, 8.99], [1.89, 18.58, 10.67], [3.79, 0.0, 11.24], [0.0, 17.49, 12.3], [3.79, 19.67, 13.65], [0.0, 17.49, 14.7], [1.89, 18.58, 15.25], [3.79, 17.49, 16.97], [1.89, 18.58, 17.53], [1.89, 16.39, 18.57], [1.89, 18.57, 19.96], [3.79, 19.67, 21.01], [3.79, 17.49, 21.59], [0.01, 0.01, 23.27], [0.0, 17.49, 23.84], [1.92, 18.61, 24.88], [3.12, 1.13, 46.39], [3.13, 0.93, 44.74], [3.13, 18.87, 44.54], [1.23, 1.21, 44.24], [3.13, 16.99, 42.43], [1.23, 19.0, 42.15], [1.24, 17.27, 41.94], [1.24, 17.09, 40.28], [3.13, 19.06, 39.72], [3.13, 19.24, 38.05], [3.13, 17.03, 37.85], [1.23, 18.95, 37.56], [3.12, 18.92, 35.76], [1.23, 1.18, 35.48], [1.23, 18.64, 35.27], [1.23, 18.81, 33.6], [3.12, 1.12, 33.05], [3.14, 0.92, 31.39], [3.13, 18.87, 31.19], [1.25, 1.2, 30.9], [3.11, 17.01, 29.1], [1.23, 19.01, 28.77], [1.21, 17.27, 28.62], [1.17, 17.02, 26.97], [3.12, 16.87, 46.39], [3.13, 16.67, 44.74], [3.13, 14.93, 44.54], [1.23, 16.95, 44.24], [3.13, 13.06, 42.43], [1.23, 15.07, 42.15], [1.24, 13.34, 41.94], [1.24, 13.16, 40.28], [3.13, 15.12, 39.72], [3.13, 15.3, 38.05], [3.13, 13.09, 37.85], [1.23, 15.02, 37.56], [3.12, 14.99, 35.76], [1.23, 16.92, 35.48], [1.23, 14.7, 35.27], [1.23, 14.88, 33.6], [3.12, 16.85, 33.05], [3.11, 16.66, 31.39], [3.12, 14.94, 31.19], [1.22, 16.96, 30.91], [3.11, 13.08, 29.08], [1.23, 15.1, 28.89], [1.21, 13.38, 28.61], [1.19, 13.31, 26.94], [3.12, 12.93, 46.39], [3.13, 12.73, 44.74], [3.13, 11.0, 44.54], [1.23, 13.01, 44.24], [3.13, 9.12, 42.43], [1.23, 11.13, 42.15], [1.24, 9.4, 41.94], [1.24, 9.22, 40.28], [3.13, 11.19, 39.72], [3.13, 11.37, 38.05], [3.13, 9.16, 37.85], [1.23, 11.09, 37.56], [3.12, 11.05, 35.76], [1.23, 12.98, 35.48], [1.23, 10.77, 35.27], [1.23, 10.94, 33.6], [3.12, 12.92, 33.05], [3.12, 12.73, 31.39], [3.12, 11.01, 31.18], [1.22, 13.01, 30.91], [3.15, 9.16, 29.1], [1.24, 11.17, 28.77], [1.28, 9.44, 28.61], [1.38, 9.22, 26.96], [3.12, 9.0, 46.39], [3.13, 8.8, 44.74], [3.13, 7.07, 44.54], [1.23, 9.08, 44.24], [3.13, 5.19, 42.43], [1.23, 7.2, 42.15], [1.24, 5.47, 41.94], [1.24, 5.29, 40.28], [3.13, 7.25, 39.72], [3.13, 7.43, 38.05], [3.13, 5.22, 37.85], [1.23, 7.15, 37.56], [3.12, 7.12, 35.76], [1.23, 9.05, 35.48], [1.23, 6.84, 35.27], [1.23, 7.01, 33.6], [3.12, 8.99, 33.05], [3.14, 8.8, 31.39], [3.12, 7.07, 31.19], [1.25, 9.08, 30.9], [3.07, 5.2, 29.14], [1.21, 7.22, 28.79], [1.16, 5.48, 28.65], [0.99, 5.21, 27.02], [3.12, 5.06, 46.39], [3.13, 4.86, 44.74], [3.13, 3.13, 44.54], [1.23, 5.14, 44.24], [3.13, 1.25, 42.43], [1.23, 3.26, 42.15], [1.24, 1.54, 41.94], [1.24, 1.35, 40.28], [3.13, 3.32, 39.72], [3.13, 3.5, 38.05], [3.13, 1.29, 37.85], [1.23, 3.22, 37.56], [3.12, 3.18, 35.76], [1.23, 5.11, 35.48], [1.23, 2.9, 35.27], [1.23, 3.07, 33.6], [3.12, 5.05, 33.05], [3.09, 4.85, 31.4], [3.11, 3.12, 31.19], [1.19, 5.14, 30.91], [3.15, 1.25, 29.09], [1.23, 3.26, 28.82], [1.29, 1.53, 28.6], [1.38, 1.35, 26.94]], "largest_force_eV_per_A": 0.073}, "run_times": ["structure search with the learned potential PET-MAD and D3 (228 atoms): 585 s on 16 vCPUs (Intel Xeon).", "r²SCAN+rVV10 potentials and edges of a bulk crystal in our DFT code, 2 runs (6 to 16 atoms): 6 to 11 s each on 16 vCPUs (AMD EPYC).", "HSE06 band edges of a bulk crystal in our DFT code, 2 runs (6 to 16 atoms): 9 to 13 s each on 16 vCPUs (AMD EPYC, Intel Xeon).", "r²SCAN+rVV10 relaxation of a slab in our DFT code, 3 runs (108 to 228 atoms): 148 to 610 s each on 16 vCPUs (AMD EPYC).", "r²SCAN+rVV10 single point of a slab in our DFT code (228 atoms): 160 s on 60 vCPUs (AMD EPYC).", "r²SCAN+rVV10 single point of a slab in our DFT code, 2 runs (108 to 120 atoms): 73 to 76 s each on 16 vCPUs (AMD EPYC)."]}